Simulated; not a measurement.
{"series": "Au clusters on Si(111), with one H on each top Si atom", "what_changes": "the number of atoms", "about": "These values are gathered from the members' own records, and the series may have further members that aren't given here. A pair of members is compared in the methods that have both. The methods disagree on it if two put it in opposite orders, each by more than any stated margin, and it's otherwise too close to tell if one is within that margin. Signs are counted likewise. A percentage is null where the mean size is within the margin. Agreement between methods doesn't show that they're right.", "quantities": [{"quantity": "energy per atom over the bulk metal, in eV", "methods_and_checks": ["Slab DFT in our DFT code, on the lowest flat and heaped clusters that a search with learned potentials and DFT found. Each semilocal method relaxed those, and any hybrid's or VASP's values are single points. A positive binding is a gain. One that breaks or much stretches a bond of the slab counts as reacted, and is used only where no other was found, or where most clusters react. A cluster is heaped if an atom sits on top of others, or stands over 1.2 Å above one and clearly further from the slab, so an upright one counts. Any other is called flat, and can be tilted, puckered or even three-dimensional. Either may be a saddle. This method missed our own marks against measurements. In r²SCAN+rVV10, dimers' binding on metals had a median error of 47% (0.09 eV; always guessing the measured median gives 34%), too strong in 6 of 14, with the right sign in 10 of 11 changes over 0.1 eV. Lone atoms' binding, nearly all on metals, had a median error of 26% (0.53 eV; always guessing the measured median gives 15%), too strong in 21 of 26, with the right sign in 48 of 62 changes over 0.1 eV. Whether the flat cluster of six is the lower gave the observed wetting in 50 of 59 pairs, and wrongly said 'wets' in 9 and 'does not wet' in 0, while guessing that metals alone are wetted gets 50. No nitride, silica or passivated face was among these. The search can miss a form's lowest cluster, and the slab, its mesh or a sheet's cell can be too small. A search of twice the effort from another seed, on 25 random pairs whose surface mostly stays intact, ended over 0.1 eV lower for 8 of 129 structures and as much higher for 1 (by at most 1.2 eV, or 11% of that one's binding against free atoms). It found 6 forms that the first hadn't, and missed 3. With a denser mesh (and a metal one layer thicker) or a wider sheet, the binding per atom of 12 clusters of four against free atoms moved by at most 0.09 eV (2%). Heaped less flat moved by at most 0.11 eV (10% of its mean size), but for one case whose new search missed the lowest heap, by 2.0 eV."], "members": [{"member": "2 atoms", "note": "The surface reacts, and a lower structure may well have been missed.", "r²SCAN+rVV10": 1.22, "PBEsol": 1.02, "rev-vdW-DF2": 1.03}, {"member": "3 atoms", "note": "The surface reacts, and a lower structure may well have been missed.", "r²SCAN+rVV10": 1.2, "PBEsol": 0.96, "rev-vdW-DF2": 1.05}], "agreement": {"margin": 0.04, "all methods": {"on_each_member's_sign": {"agree": 2, "disagree": 0}, "on_each_pair's_order": {"agree": 0, "disagree": 0, "too_close_to_tell": 1}}, "PBEsol against r²SCAN+rVV10": {"on_each_member's_sign": {"agree": 2, "disagree": 0}, "on_each_pair's_order": {"agree": 0, "disagree": 0, "too_close_to_tell": 1}, "mean_difference": -0.22, "mean_absolute_difference_as_percent_of_the_mean_size": 18.2, "mean_absolute_difference_in_changes_between_members_as_percent_of_their_mean_size": null}, "rev-vdW-DF2 against r²SCAN+rVV10": {"on_each_member's_sign": {"agree": 2, "disagree": 0}, "on_each_pair's_order": {"agree": 0, "disagree": 0, "too_close_to_tell": 1}, "mean_difference": -0.17, "mean_absolute_difference_as_percent_of_the_mean_size": 14.0, "mean_absolute_difference_in_changes_between_members_as_percent_of_their_mean_size": null}}}]}